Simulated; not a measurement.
{"film": "amorphous In–Ga oxide (In:Ga = 1:2)", "defect": "one added O", "series": "Added O atoms in amorphous In–Ga oxide (In:Ga = 1:2), from site to site", "method": "Plane-wave PAW DFT in our DFT code, at the one k-point (¼, ¼, ¼) and at the film's own fixed lattice. r²SCAN found the structures, with the middle of a smooth cutoff at 330 eV in the searches and then at 540 eV. HSE06, DD-PBE0 and HISS are single points at those structures, at 510 eV. DD-PBE0 has 1/ε∞ = 0.284 of exact exchange, by the film's calculated ε∞, and HISS is a double range-separated hybrid. An even number of electrons was relaxed without spin, and then tested for a lower magnetic state in r²SCAN, but in the hybrids only at a peroxide's saddles with a narrow gap. \"HSE06, relaxed\" is no single point, but has each structure converged again in HSE06. At each charge DFT relaxed starting structures about the site. Where a first round of those gave a form of the wanted sort, with an even number of electrons, a learned potential proposed more. The lowest form of that sort was taken, which needn't be the lowest in the cell. Where hops were searched, it then settled, step by step, into any lower minimum that it reaches with its charge kept, either over less than 0.2 eV or, if that minimum is no hop away, by a way no higher than its lowest hop. The film wasn't annealed about it. At −2 the added O is an oxide ion like the rest, and is taken to be the one that is left over when all O are matched to the perfect film's sites by the least movement. At 0 two O are bonded, as a peroxide. The first starts lay within about 3.5 Å of the chosen O, and were followed wherever they relaxed to. The charge −1, which has one hole within 4.2 Å of the added O, was searched from their forms. A single hole counts as trapped if two atoms have at least 0.45 of its spin in r²SCAN, by Hirshfeld's moments. r²SCAN tends to spread a hole, and to distort the film too little about it. It may find none where a hybrid would, and the hybrids' single points may bind one too weakly. That, or a missed form, would make the correlation energy U too low. So a hole was also relaxed in HSE06 directly, with the metals pushed back from one O near the defect, and the spin set there. It began from r²SCAN's lowest minimum, or from the form with no hole, and r²SCAN's starts may include its result. In \"HSE06, relaxed\", levels and comparisons between sites take the lower of the two forms, unless that hole went over 4.2 Å away. Where it's over 0.1 eV the lower, those comparisons leave out the other methods' values that involve this charge, as a film's means always do. They leave out those values in every method where HSE06's hole didn't stay at the defect, and r²SCAN's lies over 0.2 eV above one that spread or went elsewhere. A hop moves the defect by over 1.5 Å, or changes which anions are bonded to each other. It keeps its charge all the way, and in r²SCAN has a barrier back of at least 0.15 eV. Ways on which the charge leaves for a band weren't aimed at, and don't count. An oxide ion often moves by pushing on the next, so any O within 3 Å of it may make that move. But where the spare's own place moves no more than 1.5 Å, it's called a rearrangement, and isn't ranked among the ion's hops. A peroxide's paths were searched without spin, so a lower one on which its two holes part would be missed. A hop's barrier is r²SCAN's highest saddle over the start, with no zero-point energy or correction for images. Where it has several, those within 0.1 eV of that one were tested too, and some lower ones, as where its prefactor is large. So was every saddle at which a peroxide's bond is over 1.6 Å long, or shared with a third O, as the hybrids raise those. Its rate adds the waiting time over any of them that lengthens the wait by a quarter or more in some method. An untested one may still be the slowest. A rate is along that one way, and counts no time in any minimum but the start. A hop's end may fall further. A single hop may be undone, so these aren't the activation energies of diffusion. Climbing-image nudged elastic bands (NEBs) ran towards the likeliest neighbouring minima. A saddle was sought at each hump, and any that converged was relaxed down both sides, until saddles, or NEBs with no hump, joined the two ends, or a few rounds had run. The lowest hops found are given, with each sort of end in turn. Rates are from harmonic transition-state theory with quantum modes and no thermal expansion, times Skodje and Truhlar's tunnelling factor for a parabolic barrier. A prefactor is one saddle's rate divided by exp(−barrier/kT), so it includes the zero-point energy, which the barrier leaves out. Every method's rate has r²SCAN's prefactor, in which any other mode within 15 cm⁻¹ of zero counts as 15. The modes are the whole cell's, at the lower cutoff. Structures and charges are r²SCAN's. A way that was still unjoined after a few rounds of NEBs was dropped, unless those put it under every joined hop, in which case more were run. In, Ga and Zn count as bonded to O, F or N within 2.65, 2.35 and 2.5 Å, and to Cl within 0.35 more. Two anions are bonded within 2.1 Å, or 2.3 with Cl. A metal's count of O leaves out an added O₂. Its bond to O is broken or made if it passes that length by 0.15 Å on both sides.", "film's_making": "The film is modelled by 8 cubic, periodic and stoichiometric cells of 180 atoms, with no surface and no hydrogen of their own. A learned potential cooled each from a melt, at 10 K/ps from 1,900 to 700 K, at no pressure. r²SCAN relaxed the cells to zero pressure, though a cube keeps a shear stress of about 1 GPa, and aged them: it put a vacancy (neutral, and +2) or a proton at each O, or a hydride beside each metal atom, relaxed, undid that and relaxed again, and kept any form that was over 0.04 eV lower with no O–O or metal–metal bond. A wider search can still find lower ones. A sputtered or ALD film isn't made so, and its structure may differ.", "known_errors": "At 14 sites of seven such defects in two compositions, r²SCAN's search was repeated with about twice the starts and paths. Two, of F and Cl in an O's place, found lower starts and hadn't ended. Of the others' 14 lowest barriers, eight stayed within 0.05 eV, and six fell, by 3 to 23%, so a lower hop is often missed. Converged again in cells four times as large, in r²SCAN at the lower cutoff, 13 barriers moved by 0.06 eV (root mean square; 4% of their mean), and one of them by about 20%. Another, which moves 26 atoms, didn't converge there. At the same structures, 94 r²SCAN barriers, none of them O₂'s, differed in VASP by 0.05 eV (root mean square; 4% of their mean), and the oxide ion's by 9%. Against the RPA at the same structures, 131 barriers of F, Cl, N₂ and the oxide ion differed by 8% in r²SCAN, 4% in HSE06, 5% in DD-PBE0 and 14% in HISS (root mean squares, over their mean of 1.3 eV). But 31 of a peroxide were on average 5% under the RPA's in r²SCAN, and 28% over it in HSE06, 33% in DD-PBE0 and 55% in HISS. These defects' prefactors weren't tested, and nor was the harmonic approximation.", "lab_check": "We know of no measured barrier or rate that is surely this defect's, so these values are unchecked.", "cell": {"atoms": "In24 Ga48 O108", "side_Å": 12.97, "film's_density_g/cm³": 5.82}, "site": "cell 3, site 99, an O that was chosen at random, apart from its cell's others", "charges": [{"charge": "−2", "start": {"it_is": "an oxide ion", "its_anions": [{"atom": "O", "its_metals_(and_how_many_O_each_has)": "Ga at 1.94 Å (5 O), Ga at 1.96 Å (5 O), In at 2.15 Å (7 O), Ga at 2.20 Å (5 O)", "Bader_charge_e": -1.34}]}, "other_charges'_lowest_forms,_with_electrons_at_the_conduction_edge": {"0": {"away_Å": 3.5, "over_this_start,_with_that_move_but_no_barrier_eV": {"r²SCAN": 1.75, "HSE06": 1.99, "DD-PBE0": 2.85, "HISS": 2.75, "HSE06, relaxed": 2.05}}, "−1": {"away_Å": 0.6, "over_this_start,_with_that_move_but_no_barrier_eV": {"r²SCAN": 1.15, "HSE06": 1.51, "DD-PBE0": 1.96, "HISS": 2.01, "HSE06, relaxed": 1.54}}}, "search": "22 relaxations at neighbouring places, 21 NEBs and 21 saddles, some of which may be the same", "hops": [{"hop": "the spare oxide ion moves on", "the_spare's_place_moves,_whichever_O_takes_it,_by_Å": 2.31, "saddles_on_the_way": 2, "film's_change": {"furthest_move": "O by 2.31 Å", "move_over_0.5_Å": "7 O and 2 Ga", "bonds_broken": "2 In–O and 6 Ga–O", "bonds_made": "1 In–O and 5 Ga–O"}, "saddle": {"its_unstable_mode_moves_most": "O", "moving_O's_metals": "Ga at 1.93 Å (5 O), Ga at 1.96 Å (5 O), In at 2.21 Å (7 O), Ga at 2.31 Å (5 O)", "atoms_within_3.5_Å_of_the_moving_O_xyz": "O 0.00 0.00 0.00; Ga -0.88 1.70 0.23; Ga 1.73 0.45 -0.79; In 0.42 -1.93 0.98; Ga -0.66 -1.02 -1.96; O 0.96 2.15 -0.41; O -1.20 -2.06 -0.46; O 2.35 -1.15 -0.01; O 1.05 -0.29 -2.39; O -2.52 0.74 -0.27; Ga -2.64 -1.08 0.19; O -0.69 1.80 2.15; Ga -1.06 0.18 3.01; O 0.17 -1.19 2.96; O -2.51 -0.72 2.11", "imaginary_wavenumber_cm⁻¹": 100}, "end": {"it_is": "an oxide ion", "its_anions": [{"atom": "O", "its_metals_(and_how_many_O_each_has)": "Ga at 1.83 Å (4 O), Ga at 1.91 Å (5 O), Ga at 1.97 Å (5 O)", "Bader_charge_e": -1.33}]}, "end_over_the_start_eV": {"r²SCAN": 0.31, "HSE06": 0.31, "DD-PBE0": 0.31, "HISS": 0.32, "HSE06, relaxed": 0.31}, "barrier_eV": {"r²SCAN": 0.57, "HSE06": 0.61, "DD-PBE0": 0.62, "HISS": 0.65, "HSE06, relaxed": 0.61}, "barrier's_range_across_methods": {"eV": 0.08, "percent_of_their_mean": 14}, "zero-point_change_eV": -0.02, "other_saddles_that_slow_it": [{"over_r²SCAN's_highest_eV": {"r²SCAN": 0.0, "HSE06": -0.04, "DD-PBE0": -0.04, "HISS": -0.06}, "imaginary_wavenumber_cm⁻¹": 61, "zero-point_change_eV": -0.01, "prefactor_THz": {"100 °C": 25.0, "250 °C": 27.0, "400 °C": 28.0}}], "rates": {"100 °C": {"prefactor_THz": 35.0, "log10_of_the_rate_per_second": {"r²SCAN": 5.5, "HSE06": 5.2, "DD-PBE0": 5.1, "HISS": 4.7, "HSE06, relaxed": 5.2}, "range_in_decades": 0.9}, "250 °C": {"prefactor_THz": 36.0, "log10_of_the_rate_per_second": {"r²SCAN": 7.7, "HSE06": 7.5, "DD-PBE0": 7.4, "HISS": 7.1, "HSE06, relaxed": 7.5}, "range_in_decades": 0.6}, "400 °C": {"prefactor_THz": 36.0, "log10_of_the_rate_per_second": {"r²SCAN": 9.0, "HSE06": 8.8, "DD-PBE0": 8.7, "HISS": 8.5, "HSE06, relaxed": 8.8}, "range_in_decades": 0.5}}, "notes": ["Its rates count the other saddle given too, while the barrier and the prefactor beside them are those of r²SCAN's highest alone. A height over it is from single points at both saddles, as the search left them, with spin tested only at a narrow gap. Relaxed HSE06 takes HSE06's."]}, {"hop": "the spare oxide ion moves on", "the_spare's_place_moves,_whichever_O_takes_it,_by_Å": 8.04, "saddles_on_the_way": 1, "film's_change": {"furthest_move": "O by 2.64 Å", "move_over_0.5_Å": "5 O", "bonds_broken": "3 In–O and 5 Ga–O", "bonds_made": "4 In–O and 3 Ga–O"}, "saddle": {"its_unstable_mode_moves_most": "O", "moving_O's_metals": "Ga at 1.79 Å (4 O), Ga at 1.93 Å (5 O)", "atoms_within_3.5_Å_of_the_moving_O_xyz": "O 0.00 0.00 0.00; Ga 0.17 1.75 0.34; Ga -1.53 -1.16 0.06; O -0.24 -2.29 -0.79; O 1.90 1.80 -0.47; O -1.66 -0.86 1.93; In 1.24 -2.27 0.80; Ga 0.17 -1.34 -2.35; O 0.21 1.67 2.24; Ga -0.18 -0.07 2.87; O -2.37 -0.68 -1.48; Ga 2.73 0.26 -1.08; O 1.84 -0.43 -2.54; O 1.12 -1.34 2.66; O -0.61 3.15 -0.52; O 3.07 -1.32 -0.19", "imaginary_wavenumber_cm⁻¹": 59}, "end": {"it_is": "an oxide ion", "its_anions": [{"atom": "O", "its_metals_(and_how_many_O_each_has)": "Ga at 1.97 Å (5 O), Ga at 2.04 Å (5 O), In at 2.10 Å (6 O), In at 2.33 Å (6 O)", "Bader_charge_e": -1.34}]}, "end_over_the_start_eV": {"r²SCAN": -0.59, "HSE06": -0.63, "DD-PBE0": -0.64, "HISS": -0.72, "HSE06, relaxed": -0.63}, "barrier_eV": {"r²SCAN": 0.7, "HSE06": 0.61, "DD-PBE0": 0.58, "HISS": 0.49, "HSE06, relaxed": 0.61}, "barrier's_range_across_methods": {"eV": 0.21, "percent_of_their_mean": 36}, "zero-point_change_eV": 0.02, "rates": {"100 °C": {"prefactor_THz": 7.7, "log10_of_the_rate_per_second": {"r²SCAN": 3.4, "HSE06": 4.6, "DD-PBE0": 5.0, "HISS": 6.3, "HSE06, relaxed": 4.6}, "range_in_decades": 2.9}, "250 °C": {"prefactor_THz": 9.2, "log10_of_the_rate_per_second": {"r²SCAN": 6.2, "HSE06": 7.1, "DD-PBE0": 7.3, "HISS": 8.3, "HSE06, relaxed": 7.1}, "range_in_decades": 2.1}, "400 °C": {"prefactor_THz": 10.0, "log10_of_the_rate_per_second": {"r²SCAN": 7.8, "HSE06": 8.4, "DD-PBE0": 8.6, "HISS": 9.4, "HSE06, relaxed": 8.4}, "range_in_decades": 1.6}}}], "barriers_of_the_other_hops_that_were_found,_in_r²SCAN_at_the_lower_cutoff_eV": [0.89, 1.18, 1.24, 1.48], "notes": ["r²SCAN's search also met a minimum 0.59 eV under the start, with the defect 6.8 Å away and 4 of the atoms moved by over 0.5 Å."]}, {"charge": "0", "start": {"it_is": "a peroxide ion", "bonds": ["O–O at 1.470 Å"], "its_anions": [{"atom": "O", "its_metals_(and_how_many_O_each_has)": "Ga at 1.97 Å (5 O), Ga at 1.99 Å (5 O)", "Bader_charge_e": -0.75}, {"atom": "O", "its_metals_(and_how_many_O_each_has)": "Ga at 2.13 Å (5 O), In at 2.23 Å (5 O)", "Bader_charge_e": -0.7}]}, "other_charges'_lowest_forms,_with_electrons_at_the_conduction_edge": {"−1": {"away_Å": 3.1, "over_this_start,_with_that_move_but_no_barrier_eV": {"r²SCAN": -0.6, "HSE06": -0.48, "DD-PBE0": -0.89, "HISS": -0.74, "HSE06, relaxed": -0.51}}, "−2": {"away_Å": 3.5, "over_this_start,_with_that_move_but_no_barrier_eV": {"r²SCAN": -1.75, "HSE06": -1.99, "DD-PBE0": -2.85, "HISS": -2.75, "HSE06, relaxed": -2.05}}}, "search": "36 relaxations at neighbouring places, 21 NEBs and 29 saddles, some of which may be the same", "hops": [{"hop": "the O–O bond passes to another pair of O", "saddles_on_the_way": 2, "film's_change": {"furthest_move": "O by 2.77 Å", "move_over_0.5_Å": "3 O", "bonds_broken": "4 Ga–O", "bonds_made": "1 In–O and 3 Ga–O"}, "saddle": {"its_unstable_mode_moves_most": "O", "bonds": ["O–O at 1.914 Å", "O–O at 1.897 Å"], "its_anions": [{"atom": "O", "its_metals_(and_how_many_O_each_has)": "Ga at 1.97 Å (5 O), Ga at 1.97 Å (5 O), In at 2.24 Å (5 O)", "Bader_charge_e": -1.08}, {"atom": "O", "its_metals_(and_how_many_O_each_has)": "Ga at 1.87 Å (4 O), Ga at 2.02 Å (5 O), In at 2.32 Å (6 O)", "Bader_charge_e": -1.05}, {"atom": "O", "its_metals_(and_how_many_O_each_has)": "Ga at 1.91 Å (5 O)", "Bader_charge_e": -0.63}], "moving_O's_metals": "Ga at 1.91 Å (5 O)", "atoms_within_3.5_Å_of_the_moving_O_xyz": "O 0.00 0.00 0.00; O -0.24 -1.55 -1.06; Ga -0.66 0.29 -1.76; O 0.55 1.66 0.77; O 0.97 1.06 -2.27; Ga 1.06 0.70 2.40; Ga 1.57 2.11 -0.87; Ga 1.57 -2.01 -1.20; O 0.95 -1.15 2.45; O -1.82 1.77 -1.42; In -2.01 -2.29 0.25; O 2.82 -1.34 0.07; O -0.68 1.15 3.02; In -1.25 2.61 1.71; O -2.28 -1.42 2.13", "imaginary_wavenumber_cm⁻¹": 324}, "end": {"it_is": "a peroxide ion", "bonds": ["O–O at 1.503 Å"], "its_anions": [{"atom": "O", "its_metals_(and_how_many_O_each_has)": "Ga at 1.86 Å (4 O), In at 2.63 Å (7 O)", "Bader_charge_e": -0.72}, {"atom": "O", "its_metals_(and_how_many_O_each_has)": "Ga at 1.87 Å (4 O), In at 2.31 Å (7 O)", "Bader_charge_e": -0.69}]}, "end_over_the_start_eV": {"r²SCAN": 0.04, "HSE06": 0.09, "DD-PBE0": 0.1, "HISS": 0.14, "HSE06, relaxed": 0.09}, "barrier_eV": {"r²SCAN": 1.01, "HSE06": 1.4, "DD-PBE0": 1.49, "HISS": 1.77, "HSE06, relaxed": 1.4}, "barrier's_range_across_methods": {"eV": 0.76, "percent_of_their_mean": 53}, "zero-point_change_eV": -0.07, "rates": {"100 °C": {"prefactor_THz": 130.0, "log10_of_the_rate_per_second": {"r²SCAN": 0.4, "HSE06": -4.8, "DD-PBE0": -6.0, "HISS": -9.8, "HSE06, relaxed": -4.8}, "range_in_decades": 10.2}, "250 °C": {"prefactor_THz": 93.0, "log10_of_the_rate_per_second": {"r²SCAN": 4.2, "HSE06": 0.5, "DD-PBE0": -0.4, "HISS": -3.1, "HSE06, relaxed": 0.5}, "range_in_decades": 7.3}, "400 °C": {"prefactor_THz": 82.0, "log10_of_the_rate_per_second": {"r²SCAN": 6.3, "HSE06": 3.4, "DD-PBE0": 2.8, "HISS": 0.7, "HSE06, relaxed": 3.4}, "range_in_decades": 5.7}}}], "barriers_of_the_other_hops_that_were_found,_in_r²SCAN_at_the_lower_cutoff_eV": [1.02, 1.57, 1.61, 1.72, 1.76], "notes": ["In r²SCAN, HSE06, DD-PBE0, HISS and relaxed HSE06, another charge's lowest form lies under the top of every hop that was found, so it may sooner change its charge in a film that has free electrons. Doing so in place may take more."]}], "note_on_the_runs": "A run of rough relaxations has up to four, with the time of all and the steps of the longest.", "run_times": ["rough r²SCAN relaxations of a search, in our DFT code, 15 runs (181 atoms): 355 to 1,522 s each on 4 vCPUs (AMD EPYC, AMD EPYC 9755, Intel Xeon).", "rough r²SCAN bands, with their saddles and descents, in our DFT code, 42 runs (181 atoms): 311 to 2,929 s each on 4 vCPUs (AMD EPYC, AMD EPYC 9755, Intel Xeon).", "r²SCAN saddle search and single point, in our DFT code, 3 runs (181 atoms): 333 to 527 s each on 8 vCPUs (AMD EPYC 9755).", "single points in HSE06, DD-PBE0, HISS, with the search for lower states, in our DFT code, 6 runs (181 atoms): 38 to 55 s each on one H100.", "HSE06 saddle search and single point, in our DFT code, 3 runs (181 atoms): 29 to 34 s each on one H100.", "r²SCAN relaxation and single point, in our DFT code, 3 runs (181 atoms): 246 to 338 s each on 8 vCPUs (AMD EPYC 9755).", "HSE06 relaxation and single point, in our DFT code, 3 runs (181 atoms): 23 to 25 s each on one H100.", "the whole cell's rough r²SCAN force constants, by finite differences, in our DFT code, 6 runs (181 atoms): 191 to 244 s each on one H100.", "single points in r²SCAN, HSE06, DD-PBE0, HISS, with the search for lower states, in our DFT code, 2 runs (181 atoms): 46 to 55 s each on one H100."]}